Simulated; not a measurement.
{"series": "Adsorption of the hydrogen halides on Si₀.₅Ge₀.₅(100), with OH on each dimer's Si and H on its Ge, on alternate sides of the row, beyond DFT", "what_changes": "the halogen", "about": "These values are gathered from the members' own records, and the series may have further members that aren't given here. A pair of members is compared in the methods that have both. The methods disagree on it if two put it in opposite orders, each by more than any stated margin, and it's otherwise too close to tell if one is within that margin. Signs are counted likewise. A percentage is null where the mean size is within the margin. Agreement between methods doesn't show that they're right.", "quantities": [{"quantity": "adsorption energy, in eV", "methods_and_checks": ["Plane-wave PAW DFT, with one adsorbate in a periodic slab's cell. A learned potential proposed the poses, r²SCAN+rVV10 relaxed the best, and the other functionals took its lowest structure, which they relaxed again on metals and left as it was elsewhere, so another form may be lower in them. Each value is for the lowest structure found in which the adsorbate stays whole, counted from the clean slab and the free adsorbate, and is negative for binding. A member that reacted in every start, or in effect in its lowest structure, is missing. Reactions weren't searched for and no barrier was calculated, so a member with no remark on a lower product may be only metastable too. Members can also differ in their cell, as each one's coverage shows, and unlike surfaces in their slab's thickness and in how fully they're ended. The methods beyond DFT are single points on r²SCAN+rVV10's structures. The RPA takes the whole slab and PBEsol's orbitals, and rSE adds renormalised single excitations. A CCSD(T)-corrected value is RPA+rSE's on the slab, or failing that r²SCAN+rVV10's, plus CCSD(T)'s difference from it on a capped cluster."], "members": [{"member": "HF", "note": "0.8 per nm²; hydrogen-bonded; in r²SCAN+rVV10 its class is unchecked against measurements; in RPA+rSE its class is unchecked against measurements", "RPA+rSE": -0.68, "RPA": -0.56, "r²SCAN+rVV10": -0.72, "rev-vdW-DF2": -0.67, "RPBE-D3": -0.56, "HSE06-D3": -0.66, "ωB97M-V": -0.67}, {"member": "HCl", "note": "0.8 per nm²; hydrogen-bonded; in r²SCAN+rVV10 its class is unchecked against measurements; in RPA+rSE its class is unchecked against measurements", "RPA+rSE": -0.44, "RPA": -0.36, "r²SCAN+rVV10": -0.49, "rev-vdW-DF2": -0.48, "RPBE-D3": -0.43, "HSE06-D3": -0.52, "ωB97M-V": -0.44}], "agreement": {"margin": 0.05, "all methods": {"on_each_member's_sign": {"agree": 2, "disagree": 0}, "on_each_pair's_order": {"agree": 1, "disagree": 0}}, "RPA against RPA+rSE": {"on_each_member's_sign": {"agree": 2, "disagree": 0}, "on_each_pair's_order": {"agree": 1, "disagree": 0}, "mean_difference": 0.1, "mean_absolute_difference_as_percent_of_the_mean_size": 17.9, "mean_absolute_difference_in_changes_between_members_as_percent_of_their_mean_size": 16.7}, "r²SCAN+rVV10 against RPA+rSE": {"on_each_member's_sign": {"agree": 2, "disagree": 0}, "on_each_pair's_order": {"agree": 1, "disagree": 0}, "mean_difference": -0.045, "mean_absolute_difference_as_percent_of_the_mean_size": 8.0, "mean_absolute_difference_in_changes_between_members_as_percent_of_their_mean_size": 4.2}, "rev-vdW-DF2 against RPA+rSE": {"on_each_member's_sign": {"agree": 2, "disagree": 0}, "on_each_pair's_order": {"agree": 1, "disagree": 0}, "mean_difference": -0.015, "mean_absolute_difference_as_percent_of_the_mean_size": 4.5, "mean_absolute_difference_in_changes_between_members_as_percent_of_their_mean_size": 20.8}, "RPBE-D3 against RPA+rSE": {"on_each_member's_sign": {"agree": 2, "disagree": 0}, "on_each_pair's_order": {"agree": 1, "disagree": 0}, "mean_difference": 0.065, "mean_absolute_difference_as_percent_of_the_mean_size": 11.6, "mean_absolute_difference_in_changes_between_members_as_percent_of_their_mean_size": 45.8}, "HSE06-D3 against RPA+rSE": {"on_each_member's_sign": {"agree": 2, "disagree": 0}, "on_each_pair's_order": {"agree": 1, "disagree": 0}, "mean_difference": -0.03, "mean_absolute_difference_as_percent_of_the_mean_size": 8.9, "mean_absolute_difference_in_changes_between_members_as_percent_of_their_mean_size": 41.7}, "ωB97M-V against RPA+rSE": {"on_each_member's_sign": {"agree": 2, "disagree": 0}, "on_each_pair's_order": {"agree": 1, "disagree": 0}, "mean_difference": 0.005, "mean_absolute_difference_as_percent_of_the_mean_size": 0.9, "mean_absolute_difference_in_changes_between_members_as_percent_of_their_mean_size": 4.2}}}]}